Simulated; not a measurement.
{"material": "I-4 Ti₃Ge(110) on P2/c Lu₂WO₆(101)", "family": "metals on semiconductors and insulators", "design": {"substrate": "Lu2WO6", "film": "Ti3Ge", "fit": 1}, "method": "One abrupt interface between two stoichiometric slabs in vacuum, at 0 K, with the film strained to the substrate. Indices are on the axes of each space group's standard setting. Each crystal was relaxed beforehand in r²SCAN+rVV10 in VASP. The learned potential PET-MAD ranked its faces and endings, and with D3 chose the arrangement, and but for magnetic metals and some other magnets set the film's thinning and inner displacements and each slab's far face, which DFT holds as they are. r²SCAN+rVV10 in our DFT code (PAW, 480 eV, dipole correction) relaxed up to 6 Å on each side of the interface, and the same atoms of each slab alone, for up to three pairs of endings. The values are those of the pair with the highest work of separation less the cost of its two cuts, which is the potential's less what the bare slabs gain in DFT. Band edges are those of the unstrained bulk crystals in HSE06, plus any spin–orbit shift from r²SCAN in VASP, lined up by the atoms' potentials in each slab's middle, and followed to the interface along any field there.", "check_against_measurements": {"summary": "The barriers were compared with published measurements on 249 pairs, whatever face was measured and with a pair's two barriers related by its measured gap, and were 0.45 eV off for electrons and 0.53 for holes (root mean square), with the largest misses on wide gaps. Their differences between two substrates under one metal beat predicting none, though for electrons only narrowly without the gaps of over 5 eV, but those between two metals on one substrate didn't: they were 0.44 eV off against 0.38, though 70% of those measured at 0.2 eV or more had the right sign. The works were compared with those of 62 pairs, mostly from liquid drops on ceramics or glass and then raised by 28% (the median by which the solid metals' calculated surface energies exceed their liquids' measured surface tensions), and were 0.76 J/m² too high on average, most of all on nitrides, SiC and diamond, and their differences were worse than predicting none (1.04 against 0.54 J/m²). The dipole is unchecked. Where two metals' barriers were calculated to differ by 0.65 eV or more, the measured difference was typically a third of that, so a ranking of metals is the calculation's, and may not hold in real contacts. The 25 electron barriers that were calculated at 0.6 eV or less, with 1.5 eV or more for holes, were 0.5 eV too low on average. About a fifth of the library was added after this comparison: most of its magnets, ordered alloys and semimetals, every crystal of over 24 atoms, and those with Pr, Nd or a noble gas. Eleven electron barriers with those metals, seven of them Cr's, were then 0.77 eV off, or 0.43 without Cr on BN, which was 2.2 eV too low. Three more were stopped unfinished.", "properties": {"electron barrier": {"bar": "missed, with an error in a change of substrate of 0.63 eV, against a bar of 0.40 and 1.31 for predicting no change", "least_change_taken_as_resolved": "0.65 eV"}, "hole barrier": {"bar": "missed, with an error in a change of substrate of 0.80 eV, against a bar of 0.40 and 1.71 for predicting no change", "least_change_taken_as_resolved": "0.8 eV"}}, "failed": {"a barrier's change between two metals on one substrate": "an error of 0.44 eV, against a bar of 0.40 and 0.38 for predicting no change", "work of separation": "an error in a change of 1.04 J/m², against a bar of 0.45 and 0.54 for predicting no change"}}, "known_limit": "Against measurements of liquid metals on crystals with a gap, this method's works of separation did worse than predicting no change. They are those of ideal, clean faces, and can be many times the measured ones, above all on diamond, SiC and nitrides. Where our DFT code holds a lanthanide's 4f shell in the core, it uses pslibrary's PAW files with an added f projector. That projector was set by agreement with VASP, so a repeat in VASP isn't wholly independent.", "warnings": ["The 4f electrons of Lu are held in the core, as for a trivalent atom, by pslibrary's PAW files with an added f projector that was set by agreement with VASP.", "Only those faces of Lu₂WO₆ that have small cells were tried, so it may have one of lower energy.", "Nothing tests how far the two crystals would react in time, or whether this interface could be grown. Other faces, endings or oxygen contents can give very different values."], "caution": "Some of these results are doubtful; see the notes after them.", "substrate": {"formula": "Lu2WO6", "space_group": "P2/c", "lattice_lengths_A": [7.454, 5.209, 11.105], "face": "(101)", "cells_in_the_ending": 1, "outer_planes_before_relaxing": "O, O₅ at 0.6 Å, LuW at 1.3 Å, Lu₃ at 1.6 Å (the cut goes through a plane of O₆, and leaves it partly filled, with O)", "on_the_relaxed_bare_face": "each element's outermost atom lies at a depth of 0.0 Å for O, 0.9 Å for W and 1.2 Å for Lu", "hse06_gap_eV": 4.74, "r2scan_rvv10_gap_without_spin_orbit_coupling_eV": 3.73, "spin_orbit_coupling_included": true, "bare_ionisation_energy_eV": 8.65, "bare_electron_affinity_eV": 3.91}, "film": {"formula": "Ti3Ge", "space_group": "I-4", "lattice_lengths_A": [10.184, 10.184, 5.129], "face": "(110)", "cells_in_the_ending": 1, "outer_planes_before_relaxing": "Ti₂, TiGe at 0.5 Å, Ge at 1.1 Å, Ti at 1.5 Å", "on_the_relaxed_bare_face": "each element's outermost atom lies at a depth of 0.0 Å for Ti and 0.1 Å for Ge", "note": "The lattice lengths are the unstrained crystal's, and the bare levels the strained film's.", "bare_work_function_eV": 3.8}, "fit": "2 cells of Ti₃Ge(110) on 1 of Lu₂WO₆(101), with [001] along [010], in 77.5 Å² and 190 atoms; the film is strained by +3.4% and +1.6% in the plane and −1.3% along its normal", "values": {"electron_barrier_eV": 0.6, "hole_barrier_eV": 4.15, "work_of_separation_J_per_m2": 2.7, "shortest_distance_across_A": 1.91, "interface_dipole_eV": -0.7}, "standard_errors": {"work_of_separation_J_per_m2": 0.01, "electron_barrier_eV": 0.01, "hole_barrier_eV": 0.01, "interface_dipole_eV": 0.04, "shortest_distance_across_A": 0.02}, "definitions": {"electron_barrier_eV": "The substrate's conduction edge less the Fermi level.", "hole_barrier_eV": "The Fermi level less the substrate's valence edge.", "work_of_separation_J_per_m2": "The energy to part the interface into two relaxed slabs, with the film still strained.", "shortest_distance_across_A": "The shortest distance between an atom of the substrate and one of the film.", "interface_dipole_eV": "How far joining raises the film's levels against the substrate's, from where a common vacuum level puts them.", "standard_errors": "Rough allowances for tied endings, a field in a slab, charge in r²SCAN's bands or a semimetal's gap on the k-mesh. They aren't statistical, and leave out the method's own error."}, "search": ["the learned potential PET-MAD, with D3's dispersion, relaxed 64 placings of 2 pairs of endings, and has a work of separation of 2.79 J/m² for this one", "Lu₂WO₆ ends, before relaxing and in one cell of its face, in O, O₅ at 0.6 Å, LuW at 1.3 Å, Lu₃ at 1.6 Å (the cut goes through a plane of O₆, and leaves it partly filled, with O)", "Ti₃Ge ends, before relaxing and in one cell of its face, in Ti₂, TiGe at 0.5 Å, Ge at 1.1 Å, Ti at 1.5 Å"], "other_endings": ["in the same DFT with Lu₂WO₆ ending in O, O₅ at 0.7 Å, LuW at 1.4 Å, Lu₃ at 1.7 Å (the cut goes through a plane of O₆, and leaves it partly filled, with O), which ranks 0.07 J/m² behind: electron barrier 0.62 eV, hole barrier 4.12 eV, dipole −0.79 eV and work of separation 2.72 J/m², with a bare ionisation energy of 8.71 eV for Lu₂WO₆ and Ti–O nearest across (its joined cell's furthest atom, of O, moved 0.54 Å; less sure, for a rearranged bare slab)", "another pair of endings ties with the first, in this ranking or in the potential's alone, so its values could have come first"], "bonding": "shortest distance across 1.91 Å (Ti–O, the film's atom first); contacts within 1.17 times their covalent radii and 0.7 Å of both atoms' shortest: Ti–O 12.9 per nm² at 1.91–2.35 Å, Ge–W 1.3 per nm² at 2.74 Å, Ge–Lu 3.9 per nm² at 3.18–3.53 Å, Ti–Lu 1.3 per nm² at 3.74 Å", "structure": {"cell_A": [[5.209, 0.0, 0.0], [0.0, 14.885, 0.0], [0.0, 0.0, 46.08]], "symbols": "O O O O O O W Lu Lu Lu Lu W O O O O O O O O O O O O W Lu Lu Lu Lu W O O O O O O O O O O O O W Lu Lu Lu Lu W O O O O O O O O O O O O W Lu Lu Lu Lu W O O O O O O O O O O O O W Lu Lu Lu Lu W O O O O O O O O O O O O W Lu Lu Lu Lu W O O O O O O O O O O O O W Lu Lu Lu Lu W O O O O O O Ti Ti Ge Ti Ge Ti Ti Ti Ti Ti Ti Ge Ti Ge Ti Ti Ti Ti Ge Ti Ge Ti Ti Ti Ti Ti Ti Ge Ti Ge Ti Ti Ti Ti Ge Ti Ge Ti Ti Ti Ti Ti Ti Ge Ti Ge Ti Ti Ti Ti Ge Ti Ge Ti Ti Ti Ti Ti Ti Ge Ti Ge Ti Ti", "substrate_atoms": 126, "positions_from_the_learned_potential_A": [[2.99, 2.24, 6.9], [2.6, 14.4, 7.16], [0.14, 6.97, 7.11], [2.94, 9.7, 7.18], [0.24, 1.16, 7.21], [4.89, 11.63, 7.27], [3.77, 0.77, 7.76], [1.45, 8.28, 8.03], [1.01, 13.19, 8.27], [4.2, 5.75, 8.2], [1.48, 2.62, 8.33], [3.9, 10.63, 8.37], [4.51, 14.28, 8.93], [5.16, 9.41, 9.01], [3.24, 1.66, 9.31], [0.34, 4.3, 8.92], [2.62, 11.86, 9.03], [2.47, 6.71, 9.08], [2.66, 9.35, 9.76], [2.79, 4.31, 9.73], [5.15, 11.84, 9.85], [1.84, 14.3, 10.01], [5.13, 6.58, 9.94], [0.64, 1.72, 10.1], [1.4, 5.45, 10.34], [3.68, 13.16, 10.64], [4.19, 2.97, 10.92], [1.23, 10.49, 10.86], [3.61, 7.87, 10.94], [1.29, 0.52, 11.37], [0.75, 4.26, 11.56], [1.94, 6.59, 11.66], [5.06, 14.34, 11.85], [5.04, 9.16, 11.9], [2.68, 1.75, 11.97], [2.82, 11.59, 11.97], [2.41, 14.23, 12.48], [2.5, 9.19, 12.56], [0.19, 1.78, 12.59], [3.39, 4.29, 12.67], [0.17, 11.48, 12.67], [4.48, 6.65, 12.77], [3.93, 10.38, 13.14], [1.64, 3.17, 13.42], [0.96, 7.9, 13.59], [3.97, 0.46, 13.59], [1.64, 12.64, 13.75], [3.93, 5.43, 14.04], [4.48, 9.16, 14.4], [0.17, 4.33, 14.5], [3.39, 11.51, 14.5], [0.19, 14.02, 14.59], [2.5, 6.62, 14.61], [2.41, 1.57, 14.69], [2.8, 4.21, 15.17], [2.7, 14.05, 15.25], [5.02, 6.64, 15.27], [1.82, 9.15, 15.35], [5.04, 1.45, 15.36], [0.73, 11.51, 15.46], [1.28, 0.35, 15.82], [3.57, 8.03, 16.11], [4.25, 12.76, 16.27], [1.24, 5.32, 16.27], [3.57, 2.61, 16.44], [1.28, 10.29, 16.72], [0.73, 14.02, 17.09], [5.04, 9.19, 17.19], [1.82, 1.49, 17.19], [5.02, 4.0, 17.27], [2.7, 11.48, 17.3], [2.8, 6.43, 17.38], [2.41, 9.07, 17.85], [2.5, 4.02, 17.93], [0.19, 11.5, 17.96], [3.39, 14.01, 18.04], [0.17, 6.31, 18.04], [4.48, 1.48, 18.14], [3.93, 5.21, 18.51], [1.64, 12.89, 18.79], [0.96, 2.74, 18.96], [3.97, 10.18, 18.96], [1.64, 7.47, 19.13], [3.93, 0.26, 19.41], [4.48, 3.99, 19.78], [0.17, 14.05, 19.88], [3.39, 6.35, 19.88], [0.19, 8.86, 19.96], [2.51, 1.43, 20.01], [2.41, 11.29, 20.11], [2.84, 13.91, 20.63], [2.71, 8.89, 20.64], [5.04, 1.49, 20.61], [1.85, 3.98, 20.83], [5.03, 11.14, 20.8], [0.7, 6.36, 20.92], [1.29, 10.07, 21.21], [3.6, 2.82, 21.5], [4.23, 7.72, 21.74], [1.24, 0.2, 21.58], [3.59, 12.29, 21.9], [1.27, 5.14, 22.12], [0.79, 8.83, 22.47], [5.01, 4.06, 22.57], [1.8, 11.23, 22.58], [5.09, 13.73, 22.68], [2.76, 6.26, 22.73], [2.72, 1.28, 22.78], [2.33, 3.88, 23.43], [2.65, 13.72, 23.54], [0.27, 6.3, 23.48], [3.46, 8.83, 23.65], [0.08, 1.34, 23.25], [4.4, 11.34, 23.9], [3.98, 0.12, 23.84], [1.75, 7.76, 24.16], [0.94, 12.44, 24.26], [3.94, 5.03, 24.24], [1.49, 2.3, 24.55], [4.02, 10.03, 25.22], [5.11, 14.27, 25.22], [0.41, 9.01, 25.1], [3.32, 1.24, 25.21], [5.02, 3.51, 25.41], [2.22, 11.02, 25.39], [3.01, 8.56, 26.28], [1.31, 2.38, 39.16], [2.68, 14.61, 39.18], [0.05, 0.16, 39.09], [2.73, 4.98, 38.79], [0.15, 4.62, 38.55], [3.76, 2.28, 37.97], [3.99, 14.02, 36.87], [1.66, 0.74, 36.78], [1.63, 3.55, 36.48], [3.98, 5.13, 36.38], [3.84, 1.96, 35.23], [0.24, 14.6, 34.82], [2.81, 14.17, 34.3], [5.2, 4.01, 34.28], [2.62, 4.62, 33.92], [1.45, 1.9, 33.8], [4.05, 2.39, 32.34], [0.01, 14.56, 32.22], [2.59, 0.28, 31.84], [0.21, 5.02, 31.83], [2.86, 4.59, 31.32], [1.24, 2.35, 30.92], [1.37, 14.05, 29.76], [4.25, 0.8, 29.67], [4.33, 3.59, 29.37], [1.41, 5.27, 29.33], [1.32, 2.03, 28.25], [2.82, 14.67, 27.72], [0.21, 14.3, 27.13], [2.72, 4.19, 27.3], [0.2, 4.6, 26.95], [4.08, 2.06, 26.81], [3.91, 9.83, 39.16], [0.07, 7.17, 39.18], [2.65, 7.6, 39.09], [0.12, 12.42, 38.79], [2.76, 12.06, 38.55], [1.16, 9.72, 37.97], [1.39, 6.58, 36.87], [4.27, 8.18, 36.78], [4.24, 11.0, 36.48], [1.38, 12.57, 36.38], [1.23, 9.4, 35.23], [2.84, 7.15, 34.82], [0.2, 6.72, 34.3], [2.6, 11.46, 34.28], [0.01, 12.06, 33.92], [4.05, 9.34, 33.8], [1.45, 9.83, 32.34], [2.62, 7.12, 32.22], [5.2, 7.72, 31.84], [2.81, 12.46, 31.83], [0.24, 12.02, 31.31], [3.83, 9.77, 30.88], [3.99, 6.63, 29.71], [1.6, 8.22, 29.71], [1.65, 10.99, 29.34], [3.96, 12.68, 29.32], [3.87, 9.48, 28.04], [0.27, 7.16, 27.63], [2.8, 6.81, 27.2], [5.18, 11.68, 27.26], [2.66, 12.08, 26.95], [1.25, 9.55, 26.76]], "relaxed_positions_A": [[2.99, 2.24, 6.9], [2.6, 14.4, 7.16], [0.14, 6.97, 7.11], [2.94, 9.7, 7.18], [0.24, 1.16, 7.21], [4.89, 11.63, 7.27], [3.77, 0.77, 7.76], [1.45, 8.28, 8.03], [1.01, 13.19, 8.27], [4.2, 5.75, 8.2], [1.48, 2.62, 8.33], [3.9, 10.63, 8.37], [4.51, 14.28, 8.93], [5.16, 9.41, 9.01], [3.24, 1.66, 9.31], [0.34, 4.3, 8.92], [2.62, 11.86, 9.03], [2.47, 6.71, 9.08], [2.66, 9.35, 9.76], [2.79, 4.31, 9.73], [5.15, 11.84, 9.85], [1.84, 14.3, 10.01], [5.13, 6.58, 9.94], [0.64, 1.72, 10.1], [1.4, 5.45, 10.34], [3.68, 13.16, 10.64], [4.19, 2.97, 10.92], [1.23, 10.49, 10.86], [3.61, 7.87, 10.94], [1.29, 0.52, 11.37], [0.75, 4.26, 11.56], [1.94, 6.59, 11.66], [5.06, 14.34, 11.85], [5.04, 9.16, 11.9], [2.68, 1.75, 11.97], [2.82, 11.59, 11.97], [2.41, 14.23, 12.48], [2.5, 9.19, 12.56], [0.19, 1.78, 12.59], [3.39, 4.29, 12.67], [0.17, 11.48, 12.67], [4.48, 6.65, 12.77], [3.93, 10.38, 13.14], [1.64, 3.17, 13.42], [0.96, 7.9, 13.59], [3.97, 0.46, 13.59], [1.64, 12.64, 13.75], [3.93, 5.43, 14.04], [4.48, 9.16, 14.4], [0.17, 4.33, 14.5], [3.39, 11.51, 14.5], [0.19, 14.02, 14.59], [2.5, 6.62, 14.61], [2.41, 1.57, 14.69], [2.8, 4.21, 15.17], [2.7, 14.05, 15.25], [5.02, 6.64, 15.27], [1.82, 9.15, 15.35], [5.04, 1.45, 15.36], [0.73, 11.51, 15.46], [1.28, 0.35, 15.82], [3.57, 8.03, 16.11], [4.25, 12.76, 16.27], [1.24, 5.32, 16.27], [3.57, 2.61, 16.44], [1.28, 10.29, 16.72], [0.73, 14.02, 17.09], [5.04, 9.19, 17.19], [1.82, 1.49, 17.19], [5.02, 4.0, 17.27], [2.7, 11.48, 17.3], [2.8, 6.43, 17.38], [2.41, 9.07, 17.85], [2.5, 4.02, 17.93], [0.19, 11.5, 17.96], [3.39, 14.01, 18.04], [0.17, 6.31, 18.04], [4.48, 1.48, 18.14], [3.93, 5.21, 18.51], [1.64, 12.89, 18.79], [0.96, 2.74, 18.96], [3.97, 10.18, 18.96], [1.64, 7.47, 19.13], [3.93, 0.26, 19.41], [4.48, 3.99, 19.78], [0.17, 14.05, 19.88], [3.39, 6.35, 19.88], [0.19, 8.86, 19.96], [2.5, 1.44, 19.98], [2.4, 11.29, 20.06], [2.82, 13.91, 20.57], [2.72, 8.89, 20.59], [5.03, 1.49, 20.61], [1.84, 3.97, 20.78], [5.0, 11.15, 20.76], [0.73, 6.38, 20.88], [1.28, 10.08, 21.17], [3.59, 2.84, 21.48], [4.23, 7.74, 21.74], [1.25, 0.18, 21.6], [3.58, 12.28, 21.9], [1.28, 5.16, 22.1], [0.81, 8.82, 22.42], [5.02, 4.06, 22.53], [1.77, 11.24, 22.53], [5.04, 13.73, 22.61], [2.78, 6.27, 22.7], [2.77, 1.28, 22.7], [2.37, 3.89, 23.35], [2.56, 13.73, 23.43], [0.3, 6.3, 23.44], [3.46, 8.82, 23.49], [0.15, 1.27, 23.29], [4.41, 11.34, 23.78], [3.96, 0.1, 23.79], [1.76, 7.82, 24.08], [0.9, 12.46, 24.23], [3.98, 5.03, 24.18], [1.51, 2.34, 24.49], [4.0, 10.07, 25.17], [4.92, 14.15, 25.18], [0.36, 8.98, 25.04], [3.3, 1.27, 25.14], [5.06, 3.53, 25.29], [2.18, 11.01, 25.27], [3.01, 8.55, 26.17], [1.28, 2.34, 39.07], [2.65, 14.57, 39.09], [0.02, 0.12, 39.0], [2.7, 4.93, 38.71], [0.12, 4.57, 38.47], [3.74, 2.23, 37.89], [3.97, 13.98, 36.79], [1.64, 0.7, 36.7], [1.6, 3.51, 36.4], [3.95, 5.08, 36.29], [3.81, 1.91, 35.15], [0.21, 14.55, 34.73], [2.78, 14.12, 34.22], [5.17, 3.97, 34.2], [2.59, 4.57, 33.83], [1.42, 1.86, 33.71], [4.03, 2.34, 32.26], [-0.01, 14.52, 32.14], [2.56, 0.23, 31.76], [0.18, 4.97, 31.75], [2.83, 4.56, 31.26], [1.22, 2.31, 30.87], [1.33, 13.98, 29.67], [4.2, 0.76, 29.57], [4.32, 3.51, 29.35], [1.4, 5.28, 29.27], [1.3, 1.97, 28.21], [2.75, 14.61, 27.61], [0.16, 14.26, 27.09], [2.73, 4.17, 27.25], [0.2, 4.5, 26.9], [4.07, 2.01, 26.79], [3.88, 9.78, 39.07], [0.05, 7.13, 39.09], [2.63, 7.56, 39.0], [0.1, 12.38, 38.71], [2.73, 12.02, 38.47], [1.13, 9.67, 37.89], [1.36, 6.53, 36.79], [4.24, 8.14, 36.7], [4.21, 10.95, 36.4], [1.35, 12.53, 36.29], [1.2, 9.35, 35.15], [2.81, 7.11, 34.73], [0.18, 6.68, 34.22], [2.57, 11.41, 34.2], [-0.01, 12.01, 33.83], [4.03, 9.3, 33.71], [1.42, 9.79, 32.26], [2.59, 7.07, 32.14], [5.17, 7.68, 31.76], [2.78, 12.41, 31.75], [0.21, 11.98, 31.24], [3.8, 9.72, 30.81], [3.96, 6.58, 29.61], [1.56, 8.19, 29.6], [1.63, 10.95, 29.27], [3.94, 12.67, 29.22], [3.84, 9.41, 27.99], [0.26, 7.1, 27.52], [2.79, 6.81, 27.13], [5.14, 11.61, 27.14], [2.62, 12.02, 26.88], [1.26, 9.51, 26.68]], "largest_force_eV_per_A": 0.023}, "notes_on_the_results": {"warnings": ["Lu₂WO₆'s bare levels, and so the dipole, are those of its partly filled plane, and may be far from a real surface's. So may the line-up, where the crystals hardly bond."]}, "run_times": ["structure search with the learned potential PET-MAD and D3 (190 atoms): 941 s on 16 vCPUs (AMD EPYC).", "r²SCAN+rVV10 potentials and edges of a bulk crystal in our DFT code (36 atoms): 31 s on 16 vCPUs (AMD EPYC).", "HSE06 band edges of a bulk crystal in our DFT code (36 atoms): 98 s on 60 vCPUs (AMD EPYC).", "r²SCAN+rVV10 relaxation of a slab in our DFT code, 7 runs (126 to 190 atoms): 919 to 18,695 s each on 16 vCPUs (Intel Xeon).", "r²SCAN+rVV10 single point of a slab in our DFT code, 4 runs (126 to 190 atoms): 490 to 6,934 s each on 16 vCPUs (Intel Xeon).", "r²SCAN+rVV10 relaxation of a slab in our DFT code (64 atoms): 192 s on 16 vCPUs (Intel Xeon).", "r²SCAN+rVV10 single point of a slab in our DFT code (64 atoms): 80 s on 16 vCPUs (Intel Xeon)."]}